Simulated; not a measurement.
{"formula": "Pb2Gd2O7", "space_group": "Fd-3m", "property": "magnetic ground state among collinear orders", "method": {"name": "r²SCAN", "program": "dft", "known_error": "On compounds whose moments are Gd's in our tests, it told rightly whether a magnet has a net moment or is an antiferromagnet in 74 of 88, and gave a net moment to 14 of the 68 antiferromagnets. Its competing phases and elements may have used any of our builds. Put on one zero, their energies agreed within 0.13 meV per atom in nine of ten, but about one magnetic run in fifty ended in another state."}, "notes": ["The moments are spins alone, and a site's is that within a sphere whose radius is about 0.4 of its atom's shortest bond.", "The values with spin–orbit coupling rest on a further run, with no atom moved and the spins started along c. All the others leave it out.", "The gap in r²SCAN is typically 20 to 30% too narrow, by our tests."], "caution": "Some of these results are doubtful; see the notes after them.", "structure": {"origin_choice": 2, "cell": {"a": 10.748}, "sites": [["Pb", "16c", 0, 0, 0], ["Gd", "16d", 0.5, 0.5, 0.5], ["O", "8b", 0.375, 0.375, 0.375], ["O", "48f", 0.3455, 0.125, 0.125]], "relaxed_in": "r²SCAN", "starting_structure": "a guess, made by putting other elements into another crystal's structure, and relaxing or resizing it with learned potentials"}, "values": {"magnetic_order": "antiferromagnetic", "kind_of_order_is_decided_in_this_method": true, "net_moment_μB_per_formula_unit": 0.0, "site_moments_μB": {"Gd": [6.87, -6.87]}, "with_spin_orbit": {"sizes_of_spin_moments_μB": {"Gd": 6.85}}, "without_it_on_the_same_k_points": {"sizes_of_spin_moments_μB": {"Gd": 6.87}}, "list_of_orders": [{"order": "the ground state's order (spins opposed in 2/3 of the Gd–Gd pairs at 3.80 Å and 2/3 at 6.58 Å)", "energy_meV_per_magnetic_atom": -2.0}, {"order": "spins opposed in 2/3 of the Gd–Gd pairs at 3.80 Å and 1/3 at 6.58 Å", "energy_meV_per_magnetic_atom": -2.0}, {"order": "spins opposed in half of the Gd–Gd pairs at 3.80 Å and half at 6.58 Å", "energy_meV_per_magnetic_atom": -1.5}, {"order": "spins opposed in 1/3 of the Gd–Gd pairs at 3.80 Å and 2/3 at 6.58 Å", "energy_meV_per_magnetic_atom": -1.0}, {"order": "parallel spins", "energy_meV_per_magnetic_atom": 0}]}, "ground_state": {"method": "r²SCAN", "program": "dft", "energy_above_hull_meV_per_atom": 0}, "notes_on_the_results": {"notes": ["By their coarse meshes of k-points, the list's energies can be several meV off.", "Spins are opposed in 2/3 of the Gd–Gd pairs at 3.80 Å. The spins form alternating (100) layers, 2.7 Å apart.", "This is the lowest state found from five collinear starts. The list's distances and energies, per Gd, are from rougher runs with fewer k-points, on the structure relaxed from parallel spins. With the full k-points, and relaxed only where that promised a gain, this state lies 2.0 meV per Gd below parallel spins. Relaxing this order promised next to no gain, so its structure is the one to which the parallel start relaxed."]}}